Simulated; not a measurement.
{"material": "Pd2In", "structure_type": "space group Pnma", "space_group": "Pnma (62)", "method": "Plane-wave PAW DFT, on a perfect, fully ordered crystal. r²SCAN, PBEsol and RPBE each relaxed it at 0 K within its space group, and searched its primitive cell for a lower electronic or magnetic state. Each keeps its own lattice. The main method is r²SCAN, whose lattice and moments any further method takes, with no such search. Spin–orbit coupling is left out unless it's named. The values are thermal means at 295 K over the interpolated bands' Fermi surface, of both spins. ρλ is the resistivity times the mean free path if every state has the same path, and at equal specularity and reflection a lower one usually means that walls and grain boundaries cost less. Its mean is that of the mean conductivity. The ballistic conductance is per area of the named plane. Sheets are counted in the double-zone scheme where the space group sticks bands together. These values have no lab check of their own.", "conventional_cell_by_method": {"r²SCAN": {"a_A": 5.6613, "b_A": 4.2276, "c_A": 8.2858}, "PBEsol": {"a_A": 5.6242, "b_A": 4.179, "c_A": 8.2518}, "RPBE": {"a_A": 5.7823, "b_A": 4.3023, "c_A": 8.4587}}, "primitive_cell_in_r²SCAN": {"vectors_A": [[5.6613, 0.0, 0.0], [0.0, 4.2276, 0.0], [0.0, 0.0, 8.2858]], "fractional_sites": [["Pd", 0.0689, 0.25, 0.2302], ["Pd", 0.4311, 0.75, 0.7302], ["Pd", 0.9311, 0.75, 0.7698], ["Pd", 0.5689, 0.25, 0.2698], ["Pd", 0.1571, 0.25, 0.5721], ["Pd", 0.3429, 0.75, 0.0721], ["Pd", 0.8429, 0.75, 0.4279], ["Pd", 0.6571, 0.25, 0.9279], ["In", 0.1767, 0.25, 0.8999], ["In", 0.3233, 0.75, 0.3999], ["In", 0.8233, 0.75, 0.1001], ["In", 0.6767, 0.25, 0.6001]]}, "by_method": {"r²SCAN": {"rho_lambda_1e-16_ohm_m2": {"along a": 22.1, "along b": 11.1, "along c": 10.1, "mean": 12.8}, "ballistic_conductance_1e15_S_m2": {"(001)": 0.673, "(100)": 0.438, "(010)": 0.606, "(110)": 0.551, "(101)": 0.501, "(011)": 0.66, "(111)": 0.593, "mean over all planes": 0.585}, "area_of_both_spins_per_A2": 23.9, "mean_speed_1e5_m_s": 7.3, "states_per_eV_and_atom": 0.404}, "PBEsol": {"rho_lambda_1e-16_ohm_m2": {"along a": 23.9, "along b": 11.1, "along c": 9.85, "mean": 12.8}, "ballistic_conductance_1e15_S_m2": {"(001)": 0.679, "(100)": 0.418, "(010)": 0.608, "(110)": 0.544, "(101)": 0.496, "(011)": 0.662, "(111)": 0.59, "mean over all planes": 0.584}, "area_of_both_spins_per_A2": 23.8, "mean_speed_1e5_m_s": 6.71, "states_per_eV_and_atom": 0.438}, "RPBE": {"rho_lambda_1e-16_ohm_m2": {"along a": 24.7, "along b": 11.8, "along c": 10.6, "mean": 13.7}, "ballistic_conductance_1e15_S_m2": {"(001)": 0.635, "(100)": 0.399, "(010)": 0.57, "(110)": 0.516, "(101)": 0.466, "(011)": 0.622, "(111)": 0.559, "mean over all planes": 0.549}, "area_of_both_spins_per_A2": 22.4, "mean_speed_1e5_m_s": 6.59, "states_per_eV_and_atom": 0.449}, "r²SCAN with spin–orbit coupling": {"rho_lambda_1e-16_ohm_m2": {"along a": 22.9, "along b": 11.3, "along c": 10.2, "mean": 13.0}, "ballistic_conductance_1e15_S_m2": {"(001)": 0.663, "(100)": 0.426, "(010)": 0.597, "(110)": 0.542, "(101)": 0.492, "(011)": 0.651, "(111)": 0.585, "mean over all planes": 0.577}, "area_of_both_spins_per_A2": 23.5, "mean_speed_1e5_m_s": 7.15, "states_per_eV_and_atom": 0.409}, "LAK": {"rho_lambda_1e-16_ohm_m2": {"along a": 20.5, "along b": 11.0, "along c": 10.2, "mean": 12.6}, "ballistic_conductance_1e15_S_m2": {"(001)": 0.672, "(100)": 0.46, "(010)": 0.613, "(110)": 0.565, "(101)": 0.513, "(011)": 0.667, "(111)": 0.605, "mean over all planes": 0.595}, "area_of_both_spins_per_A2": 24.2, "mean_speed_1e5_m_s": 7.68, "states_per_eV_and_atom": 0.387}, "TASK": {"rho_lambda_1e-16_ohm_m2": {"along a": 21.5, "along b": 11.0, "along c": 10.2, "mean": 12.7}, "ballistic_conductance_1e15_S_m2": {"(001)": 0.672, "(100)": 0.447, "(010)": 0.609, "(110)": 0.558, "(101)": 0.504, "(011)": 0.663, "(111)": 0.598, "mean over all planes": 0.589}, "area_of_both_spins_per_A2": 24.0, "mean_speed_1e5_m_s": 8.01, "states_per_eV_and_atom": 0.368}, "HSE06": {"rho_lambda_1e-16_ohm_m2": {"along a": 22.0, "along b": 11.3, "along c": 10.3, "mean": 13.0}, "ballistic_conductance_1e15_S_m2": {"(001)": 0.661, "(100)": 0.435, "(010)": 0.592, "(110)": 0.547, "(101)": 0.494, "(011)": 0.648, "(111)": 0.588, "mean over all planes": 0.578}, "area_of_both_spins_per_A2": 23.6, "mean_speed_1e5_m_s": 8.74, "states_per_eV_and_atom": 0.329}}, "mean_rho_lambda": {"range_across_methods_as_percent_of_their_mean": 8.1, "over_copper's_in_the_same_functional": {"r²SCAN": 1.95, "PBEsol": 1.97, "RPBE": 1.97, "r²SCAN with spin–orbit coupling": 1.97, "LAK": 1.91, "TASK": 1.94, "HSE06": 1.97}}, "sheets_in_r²SCAN_at_0_K_with_at_least_1_percent_of_the_area": [{"copies": 1, "form": "open", "percent_of_the_area": 57.0, "mean_speed_1e5_m_s": 8.33}, {"copies": 1, "form": "open", "percent_of_the_area": 41.0, "mean_speed_1e5_m_s": 5.89}, {"copies": 1, "form": "closed, around electrons", "percent_of_the_area": 2.2, "mean_speed_1e5_m_s": 4.96}], "percent_of_the_projected_states_within_0.1_eV_of_the_Fermi_level_in_r²SCAN": {"Pd s": 8, "Pd p": 3, "Pd d": 53, "In s": 7, "In p": 30}, "run_times": ["r²SCAN relaxation of the crystal, with a search for lower electronic states, in the DFT code (12 atoms): 150 s on 32 vCPUs (AMD EPYC).", "PBEsol relaxation of the crystal, with a search for lower electronic states, in the DFT code (12 atoms): 194 s on 32 vCPUs (AMD EPYC 9755).", "RPBE relaxation of the crystal, with a search for lower electronic states, in the DFT code (12 atoms): 267 s on 32 vCPUs (Intel Xeon).", "r²SCAN Fermi surface, in the DFT code (12 atoms): 89 s on 16 vCPUs (Intel Xeon).", "PBEsol Fermi surface, in the DFT code (12 atoms): 37 s on 16 vCPUs (Intel Xeon 6975P-C).", "RPBE Fermi surface, in the DFT code (12 atoms): 41 s on 16 vCPUs (Intel Xeon).", "r²SCAN with spin–orbit coupling Fermi surface, in the DFT code (12 atoms): 319 s on 16 vCPUs (Intel Xeon).", "LAK Fermi surface, in the DFT code (12 atoms): 32 s on 16 vCPUs (AMD EPYC).", "TASK Fermi surface, in the DFT code (12 atoms): 78 s on 16 vCPUs (Intel Xeon).", "HSE06 Fermi surface, in the DFT code (12 atoms): 191 s on 16 vCPUs (Intel Xeon 6975P-C)."]}